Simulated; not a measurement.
{"formula": "Fr3AlGe2O7", "space_group": "C2/c", "property": "orbital make-up of the electronic states", "method": {"name": "r²SCAN, with Löwdin's projections of the states", "program": "our DFT code", "known_error": "In our tests on 61 crystals, our DFT code and VASP agreed within 0.05 eV on a centre and 1 point on a share nine times in ten, but another choice of orbitals often changes a share by 10 to 60% of itself, and typically moves a centre by 0.1 eV, or by 0.3 for an early metal's d and 0.7 for a metal's p."}, "notes": ["Our DFT code projects the states on free atoms' orbitals, made orthogonal by Löwdin's method, and our own script averages over energy, so counts and shares are approximate.", "A shell's centre is the mean energy of the middle 80% of its filled states, over all its element's atoms, and its marks are the means around their 10% and 90% points. Its count includes its share of the bonds, so a formally empty shell has one too.", "What a shell has below the lowest energy that is counted, as in the 2s bands of N, O and F, is left out, so its count can be short.", "Energies are from the valence-band top, and states are counted down to −12 eV, or −17 for Ge 4s. A shell may have gaps between its marks, so its centre is a mean and needn't be a level. Weight in a distant band can pull a mark far out, and the centre too.", "The shares of the highest filled and the lowest empty state are means over any states that are degenerate with them. Those within 0.3 eV can differ, since a flatter band nearby can outweigh that state.", "The values leave out spin–orbit coupling.", "The remaining notes are on the crystal's structure and ground state.", "Nearly all the compounds of Fr from which the hull is built are copies of like elements' compounds, so a missing competing phase is likelier than usual.", "The gap in r²SCAN is typically 20 to 30% too narrow, by our tests."], "caution": "Some of these results are doubtful; see the notes after them.", "values": {"filled_shells": {"Al 3p": {"electrons_per_atom": 0.7, "centre_eV": -3.61, "lower_mark_eV": -6.2, "upper_mark_eV": -1.5}, "Ge 4s": {"electrons_per_atom": 0.6, "centre_eV": -6.94, "lower_mark_eV": -10.7, "upper_mark_eV": -4.4}, "Ge 4p": {"electrons_per_atom": 1.0, "centre_eV": -3.8, "lower_mark_eV": -6.1, "upper_mark_eV": -1.4}, "O 2p": {"electrons_per_atom": 5.1, "centre_eV": -1.93, "lower_mark_eV": -5.3, "upper_mark_eV": -0.2}}, "shares_within_0.3_eV_of_the_valence_band_top_percent": {"O 2p": 93, "Ge 4p": 1, "the rest": 5}, "shares_within_0.3_eV_of_the_conduction_band_bottom_percent": {"Ge 4s": 7, "O 2p": 7, "Ge 4p": 1, "the rest": 86}, "shares_of_the_highest_filled_state_percent": {"O 2p": 94, "Ge 4p": 1, "the rest": 5}, "shares_of_the_lowest_empty_state_percent": {"Ge 4s": 6, "O 2p": 5, "Ge 4p": 1, "the rest": 88}}, "structure": {"cell": {"a": 9.859, "b": 17.566, "c": 7.713, "beta": 126.72}, "sites": [["Fr", "4e", 0, 0.0144, 0.25], ["Fr", "8f", 0.2092, 0.1955, 0.7262], ["Al", "4e", 0, 0.443, 0.25], ["Ge", "8f", 0.158, 0.4019, 0.7368], ["O", "4e", 0, 0.6427, 0.25], ["O", "8f", 0.0964, 0.3814, 0.4745], ["O", "8f", 0.1476, 0.1355, 0.0668], ["O", "8f", 0.1554, 0.4988, 0.2676]], "relaxed_in": "r²SCAN", "starting_structure": "a guess, made by putting other elements into another crystal's structure, with its cell estimated from like compounds, by learned potentials and a fit to DFT's volumes"}, "ground_state": {"method": "r²SCAN", "program": "our DFT code", "energy_above_hull_meV_per_atom": 0, "magnetic_order": "none"}, "notes_on_the_results": {"notes": ["The rest of the states lies in shells that aren't named, such as most elements' outer s, or in no orbital, as between the atoms. At the conduction-band bottom it is so large that the named shells are a poor description. Most metals' empty p shells aren't projected on, so their neighbours' counts and shares take in part of that weight."]}, "run_times": {"this_property": ["Our DFT code, r²SCAN single point with density of states (26 atoms, 4×4×4 k-mesh, 8×8×8 k-mesh for the density of states): 1.9 min on 16 vCPUs (Intel Xeon)."]}}